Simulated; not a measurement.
{"property": "local vibrational modes of a defect", "host": "rutile SnO₂", "formula": "SnO2", "defect": "N on a site of O paired with a vacancy of O", "symbol": "N_O–v_O", "charge": "+1", "space_group_of_the_host": "P4_2/mnm", "series": ["Local modes of N on a site of O paired with another defect, in rutile SnO₂", "Local modes of N_O–v_O in rutile SnO₂, by charge", "Local modes of N_O–v_O(+1) across hosts"], "method": "Every value is calculated by DFT, and not measured, in the plane-wave PAW program VASP 6.6.1, and is in the meta-GGA r²SCAN unless it's under another method's name. The cell has 72 sites, on the lattice of r²SCAN in our DFT code, with one mean-value k-point, a cutoff of 500 eV and the PAW files N_GW_new, O_GW_new and Sn_d. Its charge has a uniform background, and its forces no correction for that. Each run began with a rough one in PBEsol, from neutral atoms, whose mismatch in charge can set off a BRMIX warning there. The form and spin that it starts from were the lowest at this charge in HSE06, in a search of many sites, shapes and spins in our DFT code, on an earlier build, in which this charge is stable for some Fermi levels. That leaves out states whose carrier spreads into the host's bands. Such a search misses a lower form in about 4% of cases. r²SCAN relaxed that start, and moved the light atom (N#1) by ±0.02 Å along three axes. The other force constants began as the perfect supercell's in r²SCAN, with guessed springs for new bonds. Those that a local mode needs were then calculated, by further moves along it, until at least 95% of it lay along calculated moves. That analysis is by our own code. To compare methods, the screened hybrid HSE06 and the GGAs PBEsol and RPBE were each set to relax the defect in that cell, and to move it there along the highest of those modes, up to three (only the highest of a degenerate set), allowing for a small change in their shape. All keep that one lattice. Each method's own would change its values. There is no dispersion term, spin–orbit coupling, temperature or zero-point expansion of the lattice.", "lab_check": "For modes of heavier atoms, r²SCAN passed a check against 45 measured lines in semiconductors, with none in an oxide. It found no mode for one. Its harmonic values of the rest were 2.0% off on average and 9% at worst, and its changes between defects in one host were 8% off, with the right sign in 269 of the 270 that were over 3%. HSE06 was about 2% off, and PBEsol and RPBE 3 to 4% too low. Over both H and heavier atoms, 45 isotope shifts were 4.6% off. Most of the measured lines were read in abstracts, reviews and tables, and no mode in a gap of the host's bands was among them.", "known_error": "In 95 defects in oxides, nitrides and other crystals with wide gaps, a cell of about twice this size changed local modes by 0.5% on average and 2.6% at most, but for one that relaxed otherwise. A 2×2×2 k-mesh changed those of about 120 defects by 0.2% on average and 3% at most. Harder PAW files at 950 eV changed 115 defects' modes by 0.5% on average and 7% at most. Moving every atom changed three defects' by at most 0.2%. A mode near a band's edge can count as local in one cell and not in another, and one can be missed if it's weakly localised, above all in a gap, or if it lies mostly on a displaced neighbour. Under 1,000 cm⁻¹ HSE06's values, which come from its forces, are now and then rough. ", "definitions": "A local mode here lies outside the perfect crystal's phonon bands (over 1% above their top, or in a gap and 2.5% clear of them), and has at least 30% of its kinetic energy on the light atoms and their neighbours. The defect's other atoms may have modes of their own, which are given apart, and only where they were calculated and lie over 2% above the bands. The point group is that of the atoms within about 3 Å of the defect, to 0.05 Å. Modes that it makes degenerate are given as one, at their mean, since the cell's shape and its k-points can split them, and can lower the point group too. Wavenumbers are harmonic unless they're called anharmonic, and are for each element's commonest isotope. Whether a mode shows in infrared absorption or Raman scattering isn't calculated. A light atom's force constants and own wavenumbers are with every other atom held, along its three principal axes, and aren't lines of a spectrum. Its quartiles are those of the wavenumbers among which its kinetic energy along that axis is shared once all atoms move. Inside the host's bands these are rough, since they rest mostly on the perfect crystal's force constants, and are no sharp lines. A small v is a vacancy.", "notes": ["The perfect host's force constants were calculated with the PAW file Sn_d_GW in place of Sn_d."], "structure_in_r²SCAN": {"shape": "One N lies on a 3-fold site of O, with 3 Sn at 1.98 to 2.10 Å. A 3-fold site of O is empty, 2.51 Å from the N.", "point_group": "Cs, but within 0.15 Å of C2v", "atoms_Å": {"N#1": "0.000 0.000 0.000", "Sn#2": "0.690 0.728 -1.706", "Sn#3": "0.691 0.727 1.707", "Sn#4": "-1.498 -1.469 -0.001"}, "largest_force_left_eV/Å": 0.009}, "electrons_in_r²SCAN": {"net_spin_μB": 0, "least_gap_within_one_spin_at_the_k_point_eV": 1.7, "energies_of_other_net_spins_above_it_unrelaxed_eV": {"2 μB": 1.76}}, "top_of_the_host's_phonon_bands_in_r²SCAN": "774 cm⁻¹, from the force constants of a perfect cell of 120 sites. Those lack the long-range field of the longest longitudinal optical waves, which may lie higher, or in a gap. Without that field a gap among the optical bands can also close, and a mode in it then isn't listed.", "local_modes": [{"r²SCAN_wavenumber_cm⁻¹": 830, "degeneracy": 1, "lies": "7% above the host's phonon bands", "shares_of_its_kinetic_energy": {"N#1": 0.89, "Sn#2": 0.02, "Sn#3": 0.02}, "moves_for_a_longest_of_1": {"N#1": "-0.01 0.00 1.00", "Sn#2": "0.02 0.02 -0.05", "Sn#3": "-0.02 -0.02 -0.05"}, "changes_of_bonds_with_those_moves": {"N#1–Sn#2": 0.92, "N#1–Sn#3": -0.91}, "direction_of_N#1's_move": "0° from the c axis", "isotopes_in_r²SCAN": [{"change": "¹⁵N in place of ¹⁴N at N#1", "wavenumber_cm⁻¹": 805, "shift_cm⁻¹": -24.8}], "by_method_cm⁻¹": {"r²SCAN": 830, "HSE06": 842, "PBEsol": 810, "RPBE": 818}, "methods'_range_as_%_of_their_mean": 3.8}], "light_atoms_in_r²SCAN": [{"atom": "N#1", "neighbours_Å": {"Sn#2": 1.979, "Sn#3": 1.98, "Sn#4": 2.098}, "principal_axes": [{"axis": "-0.01 0.00 1.00", "force_constant_eV/Å²": 32.8, "own_wavenumber_cm⁻¹": 798, "quartiles_cm⁻¹": [830, 830, 830]}, {"axis": "0.70 0.71 0.01", "force_constant_eV/Å²": 22.4, "own_wavenumber_cm⁻¹": 660, "quartiles_cm⁻¹": [620, 700, 720]}, {"axis": "0.71 -0.70 0.00", "force_constant_eV/Å²": 2.97, "own_wavenumber_cm⁻¹": 240, "quartiles_cm⁻¹": [180, 200, 250]}]}], "bonds_by_method_Å": {"mean from N#1 to Sn#2 and Sn#3": {"r²SCAN": 1.979, "HSE06": 1.974, "PBEsol": 1.978, "RPBE": 1.979}}, "host_crystal": {"primitive_cell_Å": ["0.0000 0.0000 3.2007", "4.7596 0.0000 0.0000", "0.0000 4.7596 0.0000"], "supercell_matrices": {"72 sites": [[-3, 0, 0], [1, -2, 0], [0, 1, 2]]}}, "run_times": ["r²SCAN relaxation, force constants and local modes, in VASP, in the small cell (71 atoms): 2,431 s on 16 vCPUs (Intel Xeon).", "HSE06 relaxation and displacements, in VASP, in the small cell (71 atoms): 1,345 s on 32 vCPUs (AMD EPYC).", "PBEsol relaxation and displacements, in VASP, in the small cell (71 atoms): 334 s on 16 vCPUs (Intel Xeon).", "RPBE relaxation and displacements, in VASP, in the small cell (71 atoms): 512 s on 16 vCPUs (Intel Xeon).", "r²SCAN single point at another spin, in VASP, in the small cell (71 atoms): 187 s on 16 vCPUs (Intel Xeon)."]}